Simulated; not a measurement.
{"property": "segregation of a dopant, solute or vacancy to a planar fault", "host": "W", "host_structure": "bcc", "fault": "top of the slip by 1/2[1 1 -1] on (1 1 2)", "guest": "Ag on a site of W", "series": ["Guests on sites of W at the top of the slip by 1/2[1 1 -1] on (1 1 2) in bcc W"], "definition": "A segregation energy is that of the cell with the guest at a site, less that with it at the reference, 11.1 Å from the fault's middle. A negative one means that the fault binds the guest. The crystal has slipped by 0.43 of the vector, where its energy is highest, so a negative one lowers the barrier to slip.", "method": "r²SCAN, with plane waves and PAW, in a fixed periodic cell of 102 sites, in which the faults lie 22 Å apart and the guest 9.0 Å from its images. The learned potential PET-MAD, which knows no charge, relaxed 15 starts, with the guest or its neighbours pushed off each site. r²SCAN relaxed every atom, from each ideal site, keeping each start's symmetry, with each atomic plane's centre held sideways. The plane waves faded out smoothly about a cutoff of 420 eV, with Gaussian smearing of 0.2 eV, and energies are taken to zero width. It was relaxed on 4×4×1 k-points, and its energy is on 7×7×2. The DFT code's search for lower electronic states ran on each final structure, on the coarser mesh, and included magnetic ones. PBEsol and RPBE repeated the main sites as single points on r²SCAN's structures, at 330 and 330 eV. The structures were scaled by 0.995 for PBEsol and 1.009 for RPBE, which brings the pure host to that functional's own volume. There is no spin–orbit coupling, and no vibration or temperature. Neighbours are listed out to 3.35 Å, or to 1.22 times the nearest one's distance if that is more.", "known_errors": "These segregation energies haven't been checked against measurements. Wider or longer cells, or denser k-meshes, moved the energies of ten substitutional solutes in nonmagnetic elemental metals by 0.005 eV (5%) on average, and at most by 0.02. Larger cells weren't tried in compounds. A search with three times the starts and no symmetry changed one of 13 cases drawn at random, none of them an interstitial, by over 0.01 eV. That was Ni in TiN, by 0.06, which can leave its site in several directions. A metal's expansion is an estimate, corrected by the finer mesh's stress and a guessed stiffness, and can differ by 0.05 Å from its relaxed structure's.", "doubts": ["Some of these results are doubtful; see the notes after them."], "segregation_energy_on_the_site_nearest_the_fault's_middle_eV": {"r2SCAN": -1.191, "PBEsol": -1.118, "RPBE": -1.087}, "agreement": "The methods agree on the sign. They span 0.104, or 9% of their mean size.", "sites": [{"height_ang": -0.75, "segregation_energy_eV": {"r2SCAN": -1.191, "PBEsol": -1.118, "RPBE": -1.087}, "r2SCAN": {"without_the_guest": {"neighbours_ang": "2 W at 2.713, 5 W at 2.743, 1 W at 2.869, 3 W at 3.168", "bader_charge_e": -0.03}, "neighbours_ang": "2 W at 2.721, 1 W at 2.746, 2 W at 2.773, 2 W at 2.857, 1 W at 2.869, 2 W at 3.123, 1 W at 3.142", "move_off_the_site_ang": 0.01, "bader_charge_e": -0.55, "segregation_on_the_coarser_mesh_eV": -1.235}}, {"height_ang": -2.04, "segregation_energy_eV": {"r2SCAN": -0.692, "PBEsol": -0.62, "RPBE": -0.609}, "r2SCAN": {"without_the_guest": {"neighbours_ang": "1 W at 2.736, 4 W at 2.743, 2 W at 2.747, 1 W at 2.869, 1 W at 3.162, 4 W at 3.169", "bader_charge_e": 0.03}, "neighbours_ang": "2 W at 2.772, 1 W at 2.779, 3 W at 2.798, 1 W at 2.810, 1 W at 2.848, 1 W at 3.108, 1 W at 3.113, 3 W at 3.196", "move_off_the_site_ang": 0.08, "bader_charge_e": -0.53, "segregation_on_the_coarser_mesh_eV": -0.726}}, {"height_ang": -3.34, "segregation_energy_eV": {"r2SCAN": 0.0}, "r2SCAN": {"without_the_guest": {"neighbours_ang": "1 W at 2.732, 2 W at 2.738, 5 W at 2.745, 1 W at 3.158, 2 W at 3.163, 3 W at 3.170", "bader_charge_e": 0.01}, "neighbours_ang": "1 W at 2.765, 4 W at 2.779, 2 W at 2.784, 1 W at 2.801, 1 W at 3.132, 2 W at 3.138, 1 W at 3.142, 2 W at 3.151", "move_off_the_site_ang": 0.02, "bader_charge_e": -0.51, "segregation_on_the_coarser_mesh_eV": -0.028}}, {"height_ang": -9.8, "segregation_energy_eV": {"r2SCAN": 0.03}, "r2SCAN": {"without_the_guest": {"neighbours_ang": "8 W at 2.744, 6 W at 3.169", "bader_charge_e": 0.0}, "neighbours_ang": "5 W at 2.785, 3 W at 2.790, 4 W at 3.142, 2 W at 3.146", "move_off_the_site_ang": 0.0, "bader_charge_e": -0.51, "segregation_on_the_coarser_mesh_eV": 0.023}}, {"height_ang": -11.09, "role": "the reference", "stands_at_eV": 0.0, "r2SCAN": {"without_the_guest": {"neighbours_ang": "8 W at 2.744, 6 W at 3.169", "bader_charge_e": 0.0}, "neighbours_ang": "8 W at 2.787, 6 W at 3.143", "move_off_the_site_ang": 0.0, "bader_charge_e": -0.51}}], "relaxation_volume_at_the_reference_from_the_cell's_pressure_r2SCAN_ang3": 1.0, "clean_fault_r2SCAN": {"energy_mJ_per_m2": 2019, "expansion_along_the_normal_ang": 0.19, "volume_for_each_site_ang3": 16.05}, "perfect_crystal_r2SCAN": {"space_group": "Im-3m (229)", "unstrained_cell_to_which_the_indices_refer": {"a_ang": 3.169, "b_ang": 3.169, "c_ang": 3.169, "alpha": 90.0, "beta": 90.0, "gamma": 90.0}, "bulk_modulus_at_fixed_shape_and_sites_GPa": 319}, "structures_r2SCAN": {"about": "The atoms are those nearest the guest, in Å from it, with z along the fault's normal.", "cell_ang": [[0.0, -8.963, 0.0], [8.233, 4.482, 0.0], [0.65, -2.241, 22.181]], "at_a_height_of_-0.75_ang": ["Ag 0.000 0.000 0.000", "W -0.290 2.251 1.500", "W -0.290 -2.255 1.498", "W 0.911 -0.003 -2.591", "W -0.928 2.279 -1.275", "W -0.927 -2.282 -1.276", "W 0.640 -0.003 2.785", "W 2.857 -0.003 -0.011", "W -2.869 -0.004 -0.002", "W 1.813 2.208 -1.261", "W 1.810 -2.212 -1.260", "W -1.825 -0.002 -2.558", "W -2.105 -0.002 2.810", "W 2.466 2.268 1.525", "W 2.470 -2.273 1.524", "W -2.997 -2.235 1.509", "W -3.002 2.230 1.509", "W 3.372 -0.003 2.771", "W -0.008 2.239 -3.861", "W -0.008 -2.244 -3.862", "W -3.654 2.234 -1.289", "W -3.655 -2.240 -1.291", "W 0.003 4.479 -0.014", "W 3.658 -0.003 -2.585", "W -1.188 2.240 4.092", "W -1.188 -2.244 4.093", "W 1.555 2.237 4.098", "W 1.556 -2.242 4.097"], "at_the_reference": ["Ag 0.000 0.000 0.000", "W 0.918 2.278 1.313", "W -0.918 -2.278 -1.313", "W 0.920 -2.279 1.313", "W -0.920 2.279 -1.313", "W 0.924 0.000 -2.630", "W -0.924 0.000 2.630", "W 2.789 0.000 0.000", "W -2.789 0.000 0.000", "W 1.815 0.000 2.565", "W -1.815 0.000 -2.565", "W 1.822 -2.218 -1.283", "W -1.822 2.218 1.283", "W 1.823 2.218 -1.283", "W -1.823 -2.218 1.283", "W 3.648 -2.239 1.300", "W -3.648 2.239 -1.300", "W 3.647 2.240 1.300", "W -3.647 -2.240 -1.300", "W 0.000 4.482 0.000", "W -3.661 0.000 2.589", "W 3.661 0.000 -2.589", "W 0.000 2.243 -3.886", "W 0.000 -2.243 3.886", "W 0.000 -2.244 -3.886", "W 0.000 2.244 3.886"]}, "notes_on_the_results": {"doubts": ["The two farthest sites differ by 0.030 eV, or 3% of the largest energy near the fault, so the reference is that uncertain."]}, "run_times": ["r²SCAN relaxation of the perfect crystal, in the DFT code (1 atoms): 11 s on 8 vCPUs (AMD EPYC).", "r²SCAN single points of the perfect crystal, in the DFT code (17 atoms): 306 s on 8 vCPUs (AMD EPYC).", "r²SCAN relaxations and single points along a slip, in the DFT code, 2 runs (17 atoms): 165 to 1,400 s each on 16 vCPUs (AMD EPYC).", "a search of a guest's sites and forms on the learned potential PET-MAD (102 atoms): 27 s on 16 vCPUs (Intel Xeon).", "r²SCAN runs of the wide cell without a guest, in the DFT code, 2 runs (102 atoms): 261 to 457 s each on 16 vCPUs (AMD EPYC, AMD EPYC 9755).", "r²SCAN relaxation and single point of a guest at one site, in the DFT code, 5 runs (102 atoms): 1,172 to 3,233 s each on 16 vCPUs (AMD EPYC 9755, Intel Xeon, Intel Xeon 6975P-C).", "PBEsol search for the perfect crystal's volume, in the DFT code (1 atoms): 5 s on 8 vCPUs (AMD EPYC).", "PBEsol single points on r²SCAN's structures, in the DFT code, 3 runs (102 atoms): 699 to 881 s each on 16 vCPUs (AMD EPYC 9755).", "RPBE search for the perfect crystal's volume, in the DFT code (1 atoms): 5 s on 8 vCPUs (AMD EPYC).", "RPBE single points on r²SCAN's structures, in the DFT code, 3 runs (102 atoms): 625 to 770 s each on 16 vCPUs (Intel Xeon 6975P-C)."]}